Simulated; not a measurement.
{"formula": "Ag4SiP8", "space_group": "I4_1/a", "property": "Bader charges", "method": {"name": "r²SCAN, with Bader's analysis of the density", "program": "our DFT code", "known_error": "In our tests on over 100 crystals, our DFT code's and VASP's mean charges of an element differed by 0.01 e in the median, and by about 0.3 e at most, in perchlorates, where our DFT code's match a calculation with all the electrons."}, "notes": ["Sites are numbered by element in the order of the structure's list, and are given only where an element's atoms differ by 0.05 e or more.", "A Bader charge is not an oxidation state: in a salt it's usually smaller, and in an alloy it also counts how the atoms share the space.", "Our own script averages the atoms' charges, and gives any maximum of the density on a bond between two like atoms of a non-metal or metalloid to those atoms.", "The remaining notes are on the crystal's structure and ground state.", "The gap in r²SCAN is typically 20 to 30% too narrow, by our tests."], "values": {"mean_charges_e": {"Ag": 0.22, "Si": 2.07, "P": -0.37}, "charges_of_unlike_sites_e": {"P1": -0.7, "P2": -0.04}, "mean_basin_volumes_Å3": {"Ag": 20.1, "Si": 8.7, "P": 19.7}}, "structure": {"origin_choice": 2, "cell": {"a": 12.703, "c": 6.106}, "sites": [["Ag", "16f", 0.0182, 0.057, 0.6987], ["Si", "4a", 0, 0.25, 0.125], ["P", "16f", 0.084, 0.1347, 0.3469], ["P", "16f", 0.1624, 0.4732, 0.0861]], "relaxed_in": "r²SCAN", "starting_structure": "a guess, made by putting other elements into another crystal's structure, and relaxing or resizing it with learned potentials"}, "ground_state": {"method": "r²SCAN", "program": "our DFT code", "energy_above_hull_meV_per_atom": 7, "magnetic_order": "none"}, "run_times": {"this_property": ["Our DFT code, r²SCAN single point with Bader charges (26 atoms, 81 k-points): 14 s on 16 vCPUs (AMD EPYC)."]}}